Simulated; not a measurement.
{"film": "amorphous In–Ga–Zn oxide (In:Ga:Zn = 2:2:1)", "defect": "an added H₂ molecule", "series": "H₂ molecules in amorphous In–Ga–Zn oxide (In:Ga:Zn = 2:2:1), from site to site", "method": "Plane-wave PAW DFT in our DFT code, at the one k-point (¼, ¼, ¼) and at the film's own fixed lattice. r²SCAN found the structures, with the middle of a smooth cutoff at 330 eV in the searches and then at 540 eV. HSE06, DD-PBE0 and HISS are single points at those structures, at 510 eV. DD-PBE0 has 1/ε∞ = 0.278 of exact exchange, by the film's calculated ε∞, and HISS is a double range-separated hybrid. An even number of electrons was relaxed without spin, and then tested for a lower magnetic state in r²SCAN, but in the hybrids only at saddles with a narrow gap. \"HSE06, relaxed\" is no single point, but has each structure converged again in HSE06. At each charge DFT relaxed starting structures about the site, and for a full shell that stayed there a learned potential proposed more. The lowest form at the site was taken, which needn't be the lowest in the cell. Where hops were searched, it then settled, step by step, into any lower minimum that it reaches with its electrons kept, either over less than 0.2 eV or, if that minimum is no hop away, by a way no higher than its lowest hop. Values are for the settled form unless they say otherwise. Only intact H₂ was searched, and a split pair may lie lower. Its turning is treated as a harmonic vibration, which is crude in a wide void. A hop moves an O or H by over 1.5 Å to another site, or changes what an H is bonded to. It keeps any trapped electrons at every minimum and saddle on its way, and in r²SCAN has a barrier back of at least 0.15 eV. Its barrier is r²SCAN's highest saddle over the start, with no zero-point energy or correction for images. Where it has several, those within 0.1 eV of that one were tested too, and some lower ones, as where its prefactor is large. Its rate adds the waiting time over any of them that lengthens the wait by a quarter or more in some method. An untested one may still be the slowest. A rate is along that one way, and counts no time in any minimum but the start. A hop's end may fall further. A single hop may be undone, so these aren't the activation energies of diffusion. Climbing-image nudged elastic bands (NEBs) ran towards the likeliest neighbouring minima. A saddle was sought at each hump, and any that converged was relaxed down both sides, until saddles, or NEBs with no hump, joined the two ends, or a few rounds had run. The lowest hops found are given, with each sort of end in turn. Rates are from harmonic transition-state theory with quantum modes and no thermal expansion, times Skodje and Truhlar's tunnelling factor for a parabolic barrier. A prefactor is one saddle's rate divided by exp(−barrier/kT), so it includes the zero-point energy, which the barrier leaves out. Every method's rate has r²SCAN's prefactor, in which any other mode within 15 cm⁻¹ of zero counts as 15. The modes are the whole cell's, at the lower cutoff. Structures and charges are r²SCAN's. In, Ga and Zn count as bonded to O within 2.65, 2.35 and 2.5 Å, and to H within 2.45, 2.2 and 2.25. A bond to O is broken or made if it passes that by 0.15 Å on both sides. Coordinates are in Å from the O, the vacant site, the H or the middle of two H.", "film's_making": "The film is modelled by 8 cubic, periodic and stoichiometric cells of 168 atoms, with no surface and no hydrogen of their own. A learned potential cooled each from a melt, at 10 K/ps from 1,900 to 700 K, at no pressure. r²SCAN relaxed the cells to zero pressure, though a cube keeps a shear stress of about 1 GPa, and aged them: it put a vacancy (neutral, and +2) or a proton at each O, or a hydride beside each metal atom, relaxed, undid that and relaxed again, and kept any form that was over 0.04 eV lower with no O–O or metal–metal bond. A wider search can still find lower ones. A sputtered or ALD film isn't made so, and its structure may differ.", "known_errors": "At 34 sites r²SCAN's search was repeated with twice the effort and another seed. Of their 50 lowest barriers, 37 stayed within 0.05 eV. The rest moved by a median of 24%, and three several-fold, mostly as the defect began in another form. At the full cutoff and with opposite finite differences, 12 hops' r²SCAN prefactors moved by 0.08 of a decade (root mean square; 20%), but the harmonic approximation itself wasn't tested. Converged again in cells eight times as large, in r²SCAN at the lower cutoff, 61 barriers moved by 0.10 eV (root mean square; 12% of their mean), and most where the defect rearranges the film widely. Nine more had saddles whose filled level lay over r²SCAN's conduction edge or within 0.3 eV of it, and at least four of those ionised. Even with their electrons kept at the defect, the nine fell by 25% on average (17% in HSE06 at those structures), and two by over 75%. At the same structures, 31 r²SCAN barriers differed in VASP by 0.05 eV (root mean square; 6%). Against the RPA at the same structures, 36 barriers of defects with H were on average 12% lower in r²SCAN, and 7 to 8% in HSE06 and DD-PBE0, while HISS's scattered by 12%. For 24 of bare vacancies, the root mean square difference was 5% in HSE06 and DD-PBE0, 10% in r²SCAN and 14% in HISS.", "lab_check": "We found no measured barrier or rate that is known to be this defect's, so these values are unchecked. Models of films' anneals and transistors' drift that were built on like calculations have missed their tests against measurements.", "cell": {"atoms": "In28 Ga28 Zn14 O98", "side_Å": 12.84, "film's_density_g/cm³": 5.88}, "site": "cell 3, site 99, an O that was chosen beside its cell's widest void", "charges": [{"charge": "0", "start": {"hydrogen_is": "H₂", "hydrogen": [{"nearest_O_Å": 2.435, "other_H_Å": 0.748, "Bader_charge_e": 0.01}, {"nearest_O_Å": 2.278, "other_H_Å": 0.748, "Bader_charge_e": -0.02}]}, "search": "66 relaxations at neighbouring places, 50 NEBs and 69 saddles", "hops": [{"hop": "H₂ moves to another place", "saddles_on_the_way": 2, "H_moves_Å": [3.46, 2.89], "film's_change": {"furthest_move": "Zn by 0.80 Å", "move_over_0.5_Å": "1 Zn, 1 O and 1 Ga", "bonds_broken": "1 Ga–O and 2 Zn–O", "bonds_made": "1 In–O, 1 Ga–O and 1 Zn–O"}, "saddle": {"its_unstable_mode_moves_most": "H", "hydrogen": [{"nearest_O_Å": 1.945, "other_H_Å": 0.747, "Bader_charge_e": 0.07}, {"nearest_O_Å": 2.09, "its_metals": "Zn at 2.06 Å (4 O)", "other_H_Å": 0.747, "Bader_charge_e": -0.08}], "atoms_within_3.5_Å_of_the_moving_H_xyz": "H 0.00 0.00 0.00; H 0.39 0.61 -0.19; O 0.13 -1.10 1.60; Zn 1.11 0.31 -2.10; O -1.26 1.92 1.14; Ga -1.09 2.32 -0.67; O 0.36 2.03 -1.73; In 1.93 -1.76 0.76; O 0.22 -1.39 -2.37; Zn -0.40 0.52 2.69; O 2.68 -0.34 -0.75; Ga -1.30 -2.24 1.56", "imaginary_wavenumber_cm⁻¹": 255}, "end": {"hydrogen_is": "H₂", "hydrogen": [{"nearest_O_Å": 2.326, "other_H_Å": 0.744, "Bader_charge_e": -0.04}, {"nearest_O_Å": 2.147, "other_H_Å": 0.744, "Bader_charge_e": 0.02}]}, "end_over_the_start_eV": {"r²SCAN": 0.36, "HSE06": 0.33, "DD-PBE0": 0.31, "HISS": 0.26, "HSE06, relaxed": 0.33}, "barrier_eV": {"r²SCAN": 0.7, "HSE06": 0.64, "DD-PBE0": 0.63, "HISS": 0.59, "HSE06, relaxed": 0.65}, "barrier's_range_across_methods": {"eV": 0.11, "percent_of_their_mean": 17}, "zero-point_change_eV": 0.03, "rates": {"100 °C": {"prefactor_THz": 2.2, "log10_of_the_rate_per_second": {"r²SCAN": 2.9, "HSE06": 3.6, "DD-PBE0": 3.8, "HISS": 4.4, "HSE06, relaxed": 3.5}, "range_in_decades": 1.5, "H's_rate_over_D's": 1.2}, "250 °C": {"prefactor_THz": 2.8, "log10_of_the_rate_per_second": {"r²SCAN": 5.7, "HSE06": 6.2, "DD-PBE0": 6.3, "HISS": 6.8, "HSE06, relaxed": 6.2}, "range_in_decades": 1.1, "H's_rate_over_D's": 1.3}, "400 °C": {"prefactor_THz": 3.1, "log10_of_the_rate_per_second": {"r²SCAN": 7.2, "HSE06": 7.7, "DD-PBE0": 7.8, "HISS": 8.1, "HSE06, relaxed": 7.6}, "range_in_decades": 0.8, "H's_rate_over_D's": 1.3}}}, {"hop": "from H₂ to one H on metal and a hydroxyl", "saddles_on_the_way": 2, "H_moves_Å": [1.14, 0.34], "film's_change": {"furthest_move": "Ga by 0.83 Å", "move_over_0.5_Å": "2 Ga, 1 Zn and 1 O", "bonds_broken": "3 Ga–O and 2 Zn–O", "bonds_made": "1 In–O, 1 Ga–O and 1 Zn–O"}, "saddle": {"its_unstable_mode_moves_most": "H", "hydrogen": [{"nearest_O_Å": 1.209, "next_O_Å": 2.58, "between_those_O_Å": 2.74, "nearest_O's_metals": "Ga at 1.93 Å (4 O), Zn at 2.00 Å (4 O), In at 2.18 Å (5 O)", "other_H_Å": 1.035, "Bader_charge_e": 0.44}, {"nearest_O_Å": 2.238, "its_metals": "Ga at 1.81 Å (4 O)", "other_H_Å": 1.035, "Bader_charge_e": -0.44}], "atoms_within_3.5_Å_of_the_moving_H_xyz": "H 0.00 0.00 0.00; H 0.50 0.78 0.47; O -0.53 -0.84 -0.69; Ga 0.63 -0.55 -2.21; Zn -2.40 -0.10 -0.73; O 2.16 -0.75 -1.19; O -1.07 -1.37 2.06; Ga 0.77 2.57 0.56; In -0.87 -2.71 0.38; O -0.75 2.92 -0.37; O 0.70 1.14 -2.85; Ga 0.65 -1.51 2.74; Zn 3.06 0.91 -0.80; O 2.01 -0.30 2.60; O -3.18 1.39 0.11; O -2.34 0.91 -2.42", "imaginary_wavenumber_cm⁻¹": 776}, "end": {"hydrogen_is": "one H on metal and a hydroxyl", "hydrogen": [{"nearest_O_Å": 1.008, "next_O_Å": 2.55, "between_those_O_Å": 2.89, "nearest_O's_metals": "Ga at 1.98 Å (4 O), Zn at 2.06 Å (4 O), In at 2.22 Å (5 O)", "other_H_Å": 1.358, "Bader_charge_e": 0.57}, {"nearest_O_Å": 2.356, "its_metals": "Ga at 1.59 Å (3 O)", "other_H_Å": 1.358, "Bader_charge_e": -0.45}]}, "end_over_the_start_eV": {"r²SCAN": 0.63, "HSE06": 0.52, "DD-PBE0": 0.51, "HISS": 0.44, "HSE06, relaxed": 0.53}, "barrier_eV": {"r²SCAN": 0.83, "HSE06": 0.83, "DD-PBE0": 0.85, "HISS": 0.91, "HSE06, relaxed": 0.84}, "barrier's_range_across_methods": {"eV": 0.08, "percent_of_their_mean": 10}, "zero-point_change_eV": -0.04, "rates": {"100 °C": {"prefactor_THz": 25.0, "log10_of_the_rate_per_second": {"r²SCAN": 2.2, "HSE06": 2.2, "DD-PBE0": 2.0, "HISS": 1.1, "HSE06, relaxed": 2.1}, "range_in_decades": 1.1, "H's_rate_over_D's": 2.9}, "250 °C": {"prefactor_THz": 12.0, "log10_of_the_rate_per_second": {"r²SCAN": 5.1, "HSE06": 5.1, "DD-PBE0": 4.9, "HISS": 4.3, "HSE06, relaxed": 5.0}, "range_in_decades": 0.8, "H's_rate_over_D's": 2.4}, "400 °C": {"prefactor_THz": 7.3, "log10_of_the_rate_per_second": {"r²SCAN": 6.7, "HSE06": 6.7, "DD-PBE0": 6.5, "HISS": 6.1, "HSE06, relaxed": 6.6}, "range_in_decades": 0.6, "H's_rate_over_D's": 2.1}}}, {"hop": "from H₂ to one H on metal and a hydroxyl", "saddles_on_the_way": 2, "H_moves_Å": [6.29, 3.66], "film's_change": {"furthest_move": "O by 2.86 Å", "move_over_0.5_Å": "1 O and 1 Ga", "bonds_broken": "2 In–O, 1 Ga–O and 1 Zn–O", "bonds_made": "2 In–O and 1 Ga–O"}, "saddle": {"its_unstable_mode_moves_most": "H", "hydrogen": [{"nearest_O_Å": 1.319, "next_O_Å": 2.54, "between_those_O_Å": 3.28, "nearest_O's_metals": "Zn at 2.03 Å (4 O), Zn at 2.05 Å (4 O), In at 2.18 Å (6 O)", "its_metals": "Zn at 2.05 Å (4 O)", "other_H_Å": 0.909, "Bader_charge_e": 0.33}, {"nearest_O_Å": 2.215, "its_metals": "Ga at 1.82 Å (4 O)", "other_H_Å": 0.909, "Bader_charge_e": -0.34}], "atoms_within_3.5_Å_of_the_moving_H_xyz": "H 0.00 0.00 0.00; H -0.09 -0.17 -0.89; O 0.42 0.31 1.21; Zn 1.86 0.86 -0.14; Ga 0.74 -1.75 -1.26; In -0.48 -1.56 1.90; O -2.11 1.26 -0.65; O -2.22 -1.44 0.66; O 2.27 -0.67 -1.35; O 0.78 -2.61 0.40; Ga -0.86 2.55 -0.84; O 0.89 2.22 -1.50; O -0.99 -1.87 -2.02; Ga -2.87 0.30 0.74; Zn -0.41 1.68 2.46; O -2.18 0.82 2.34; Ga -2.25 -2.53 -0.84", "imaginary_wavenumber_cm⁻¹": 704}, "end": {"hydrogen_is": "one H on metal and a hydroxyl", "hydrogen": [{"nearest_O_Å": 0.974, "next_O_Å": 2.09, "between_those_O_Å": 2.74, "nearest_O's_metals": "In at 2.21 Å (5 O), In at 2.24 Å (6 O), In at 2.49 Å (5 O)", "other_H_Å": 2.711, "Bader_charge_e": 0.59}, {"nearest_O_Å": 2.802, "its_metals": "Zn at 1.65 Å (3 O), In at 2.26 Å (5 O)", "other_H_Å": 2.711, "Bader_charge_e": -0.47}]}, "end_over_the_start_eV": {"r²SCAN": -0.24, "HSE06": -0.33, "DD-PBE0": -0.35, "HISS": -0.44, "HSE06, relaxed": -0.31}, "barrier_eV": {"r²SCAN": 1.04, "HSE06": 1.0, "DD-PBE0": 1.01, "HISS": 1.06, "HSE06, relaxed": 1.01}, "barrier's_range_across_methods": {"eV": 0.06, "percent_of_their_mean": 6}, "zero-point_change_eV": 0.02, "rates": {"100 °C": {"prefactor_THz": 1.8, "log10_of_the_rate_per_second": {"r²SCAN": -1.8, "HSE06": -1.3, "DD-PBE0": -1.4, "HISS": -2.1, "HSE06, relaxed": -1.3}, "range_in_decades": 0.8, "H's_rate_over_D's": 1.9}, "250 °C": {"prefactor_THz": 1.4, "log10_of_the_rate_per_second": {"r²SCAN": 2.1, "HSE06": 2.5, "DD-PBE0": 2.4, "HISS": 1.9, "HSE06, relaxed": 2.4}, "range_in_decades": 0.6, "H's_rate_over_D's": 1.9}, "400 °C": {"prefactor_THz": 1.1, "log10_of_the_rate_per_second": {"r²SCAN": 4.3, "HSE06": 4.5, "DD-PBE0": 4.5, "HISS": 4.1, "HSE06, relaxed": 4.5}, "range_in_decades": 0.5, "H's_rate_over_D's": 1.8}}}]}], "note_on_the_runs": "A run of rough relaxations has up to four, with the time of all and the steps of the longest.", "run_times": ["rough r²SCAN relaxations of a search, in our DFT code, 18 runs (170 atoms): 107 to 587 s each on 8 vCPUs (AMD EPYC).", "rough r²SCAN bands, with their saddles and descents, in our DFT code, 50 runs (170 atoms): 139 to 2,902 s each on 8 vCPUs (AMD EPYC, Intel Xeon).", "r²SCAN saddle search and single point, in our DFT code, 3 runs (170 atoms): 281 to 311 s each on 8 vCPUs (AMD EPYC).", "single points in HSE06, DD-PBE0, HISS, with the search for lower states, in our DFT code, 6 runs (170 atoms): 39 to 60 s each on one H200.", "HSE06 saddle search and single point, in our DFT code, 3 runs (170 atoms): 32 to 40 s each on one H200.", "r²SCAN relaxation and single point, in our DFT code, 3 runs (170 atoms): 231 to 268 s each on 8 vCPUs (AMD EPYC, Intel Xeon).", "HSE06 relaxation and single point, in our DFT code, 3 runs (170 atoms): 22 to 32 s each on one H200.", "the whole cell's rough r²SCAN force constants, by finite differences, in our DFT code, 4 runs (170 atoms): 202 to 233 s each on one H200."]}